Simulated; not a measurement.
{"reaction": "RhCl(CO) + CH3CH2I → Rh(C2H5)ClI(CO)", "what": "Oxidative addition in the gas: the metal inserts into the C–I bond of CH3CH2I.", "about": "One reaction of two uncharged molecules in the gas. The first is a precursor for atomic layer or chemical vapour deposition, a fragment of one or the product of its earlier exchanges, and the other a co-reactant, etchant, by-product or radical that it may meet. Such reactions run where doses overlap, and are only analogues of those on a surface. The reaction was listed by rule, so the same pair may react faster in another way, and its molecules may never have been made. Each is taken as a monomer, though some, such as BH3 and many of Al's, dimerise. Formulas show which atoms are joined, and no multiple bonds.", "method": {"program": "PySCF 2.15.1, in Gaussian basis sets with density fitting. Elements beyond Kr have scalar-relativistic core potentials, and lighter ones no relativity.", "search": "The learned potential OrbMol-v2 searched each molecule's shapes, conformers and spins. It sought the path from random guesses with the bonds half made, and by drawing the free molecules together, and followed each saddle down on both sides. Isomers of one complex are taken to interconvert freely.", "structures": "The lowest few forms of each molecule and the lowest path's saddles were relaxed in ωB97X-D3(BJ), in def2-TZVP with def2-SVP on C and H. So were that path's intermediates, and the reactants' complex and the deepest one where the potential binds them by over 34 kJ/mol, in one whole spin. That functional also gave the harmonic vibrations (by finite differences), the dipoles, the Mayer bond orders and the Hirshfeld charges, whose free atoms are spherical, spin-restricted Hartree–Fock ones.", "energies": "Single points on those structures in def2-TZVPD, with no counterpoise correction. ωB97M-V is the main method, and each molecule has the spin that is lowest in it. Open shells are unrestricted, and so is a singlet saddle, pair's complex or molecule with a partly filled d shell, where ωB97X-D3(BJ) finds that lower. Those states were tested for stability only in that functional, from which the others start. The d⁰ molecules of Cr, Ru and Os were tested too, unless a doubt says otherwise, but are taken as open shells only where all four functionals prefer that by 8 kJ/mol or more, since exact exchange favours it. Other singlet molecules are restricted and untested. r²SCAN has no exact exchange, and usually puts barriers too low. Spin–orbit coupling is left out, but for the levels of free O, OH and halogen atoms, which are from separate first-order PBE0 runs in our DFT code.", "CCSD(T)": "On restricted Hartree–Fock orbitals with a frozen core, in def2-TZVPP, plus MP2's change on going to def2-QZVPP. It isn't extrapolated to a complete basis. Transition metals' outer s and p shells, and the d shells of Ga to Br and In to I, are correlated in these valence bases with no counterpoise correction, which overbinds their saddles and complexes (by up to 26 kJ/mol, or 39%, in a few tests in MP2).", "thermal_terms": "Ideal gases at 1 bar, of rigid rotors with unscaled harmonic vibrations, each in one conformer. The entropy of modes under about 100 cm⁻¹ is damped by Grimme's formula. All the methods share these terms.", "rates": "Transition-state theory from the free reactants over each saddle, with Eckart's tunnelling. That is in series with their meeting, as hard spheres 5 Å across, and with the products' parting, by detailed balance with such a meeting (or for a single product, with its falling apart at kT/h). They're forward rates, in the limit of high pressure, with any complex in a steady state. An error of 10 kJ/mol changes one eightfold at 300 °C. The shared entropies' error can be tenfold too, and isn't in the spread."}, "known_errors": ["Against measurements on small molecules, ωB97M-V missed three of our five marks. Its reaction enthalpies are off by 7 kJ/mol on average (8%) in 27 cases with no transition metal, which passed, and by 20 (24%) in 14 with one, which missed. Its 16 rates of abstraction are off threefold on average, which passed. Its 12 other rates are off twentyfold, and their changes between like cases by 106%, which missed. The worst are its only two of transition metals: Ti(NMe2)4 with NH3 is ten million times too slow, for no known reason, and Fe(CO)4 with H2, which changes spin, 20,000 times too fast. Its 20 activation energies are off by 7 kJ/mol (42%), which missed. In that order CCSD(T), which lacks that Ti case, is off by 6%, 16%, elevenfold, eightfold and 21%. Four more cases have no calculated rate. Nearly all the rates are of silanes and germanes, and none is of Mo, W, Ru, Rh or Ir, nor of an exchange between centres, a silylation, an addition to an oxo or a transfer of O.", "In 47 random cases with a rate, most of them small, a separate search from other random starts gave one over ten times higher in 1 (2%), by 300,000 times, and over ten times lower in 2.", "DFT refines only the potential's lowest saddle for a stage, unless that fails. "], "molecules": {"RhCl(CO)": {"spin": "triplet", "other_spins_over_it_kJ_mol": {"singlet, as one determinant that mixes spins (⟨S²⟩ is 0.80 in ωB97M-V), so the pure spin's gap can be twice this": {"ωB97M-V": 21.3, "PW6B95-D3(BJ)": 18.3, "PBE0-D3(BJ)": 21.6, "r²SCAN-D4": 25.5}}, "charges_e": ["Rh +0.40"], "dipole_D": 4.34, "symmetry_number": 1}, "CH3CH2I": {"spin": "singlet", "reacting_bonds": ["C–I 2.13 Å, order 1.03"], "charges_e": ["C -0.08"], "dipole_D": 1.91, "symmetry_number": 1}, "Rh(C2H5)ClI(CO)": {"spin": "singlet", "reacting_bonds": ["Rh–C 1.99 Å, order 0.97", "Rh–I 2.58 Å, order 0.99"], "charges_e": ["Rh +0.36"], "dipole_D": 2.72, "symmetry_number": 1}}, "the_parted_bond_in_the_product": "C–I 3.38 Å, order 0.00", "reaction_enthalpy_at_298_K_kJ_mol": {"ωB97M-V": -148.1, "PW6B95-D3(BJ)": -162.7, "PBE0-D3(BJ)": -163.2, "r²SCAN-D4": -200.7, "CCSD(T)": -185.4, "range": "52.6 kJ/mol, 31% of their mean size", "signs": "agree"}, "of_which_zero_point_kJ_mol": 4.4, "reaction_entropy_at_298_K_J_mol_K": -171.9, "ωB97M-V_reaction_free_energy_at_1_bar_kJ_mol": {"100 °C": -83.8, "200 °C": -66.5, "300 °C": -49.4, "400 °C": -32.4}, "paths": [{"whole_spin": "singlet", "tries": 88, "path": "The lowest found. A lower one may exist.", "stages": [{"saddle_between": "the reactants' complex and the product, by descents in DFT", "imaginary_mode_cm-1": "307i", "enthalpy_over_the_free_reactants_at_298_K_kJ_mol": {"ωB97M-V": -20.0, "PW6B95-D3(BJ)": -43.4, "PBE0-D3(BJ)": -40.6, "r²SCAN-D4": -71.6, "CCSD(T)": -64.2, "range": "51.6 kJ/mol, 108% of their mean size", "signs": "agree"}, "of_which_zero_point_kJ_mol": 1.2, "entropy_at_298_K_J_mol_K": -174.0, "parting": ["C–I 2.40 Å, order 0.69"], "forming": ["Rh–C 2.31 Å, order 0.35", "Rh–I 2.60 Å, order 0.65"], "other_bonds_between_the_two": ["Rh–C 2.45 Å, order 0.16", "Rh–H 1.96 Å, order 0.14"], "charge_on_the_first_reactants_atoms_e": -0.2, "structure_Å": "Rh 0.00 0.00 0.00; C 1.56 0.69 0.64; O 2.54 1.12 1.03; Cl 0.62 -2.08 0.71; C -1.80 -0.64 -1.54; H -2.85 -0.33 -1.48; H -1.57 -1.06 -0.52; H -1.69 -1.53 -2.18; C -0.93 0.48 -2.06; H -1.43 1.10 -2.81; H 0.07 0.20 -2.42; I -0.99 2.34 -0.54"}]}, {"whole_spin": "triplet", "tries": 192, "path": "The lowest found. A lower one may exist.", "stages": [{"saddle_between": "the reactants' complex and the product, by descents in DFT", "imaginary_mode_cm-1": "330i", "enthalpy_over_the_free_reactants_at_298_K_kJ_mol": {"ωB97M-V": 42.7, "PW6B95-D3(BJ)": 29.3, "PBE0-D3(BJ)": 26.5, "r²SCAN-D4": -4.7, "CCSD(T)": 18.7, "range": "47.4 kJ/mol, 194% of their mean size", "signs": "differ"}, "of_which_zero_point_kJ_mol": -5.8, "entropy_at_298_K_J_mol_K": -145.0, "parting": ["C–I 2.53 Å, order 0.54"], "forming": ["Rh–C 2.12 Å, order 0.59", "Rh–I 2.64 Å, order 0.73"], "other_bonds_between_the_two": ["Rh–H 1.89 Å, order 0.21"], "charge_on_the_first_reactants_atoms_e": -0.06, "spin_on_them": 1.81, "structure_Å": "Rh 0.00 0.00 0.00; C -1.94 -0.05 0.43; O -3.05 -0.03 0.68; Cl 0.62 -0.21 -2.22; C 2.35 1.93 0.68; H 2.73 1.26 -0.11; H 2.98 1.84 1.57; H 2.41 2.96 0.30; C 0.90 1.64 1.00; H 0.21 1.87 0.10; H 0.49 2.19 1.85; I 0.94 -0.45 2.43"}], "lowest_complexes_found": [{"what": "the reactants' complex", "enthalpy_over_the_free_reactants_at_298_K_kJ_mol": {"ωB97M-V": -67.6, "PW6B95-D3(BJ)": -70.3, "PBE0-D3(BJ)": -72.8, "r²SCAN-D4": -79.3, "range": "11.7 kJ/mol, 16% of their mean size", "signs": "agree"}, "entropy_at_298_K_J_mol_K": -138.5, "parting": ["C–I 2.14 Å, order 1.00"], "forming": ["Rh–C 3.76 Å, order 0.00", "Rh–I 2.76 Å, order 0.49"], "charge_on_the_first_reactants_atoms_e": -0.18, "spin_on_them": 1.87}]}], "rates": {"whole_spin": "singlet", "°C": [100, 200, 300, 400], "log10_rate_constant_cm3_per_molecule_and_s": {"ωB97M-V": [-12.7, -13.2, -13.4, -13.6], "PW6B95-D3(BJ)": [-9.8, -10.6, -11.3, -11.8], "PBE0-D3(BJ)": [-10.1, -10.9, -11.5, -12.0], "r²SCAN-D4": [-9.6, -9.6, -9.6, -9.8], "CCSD(T)": [-9.6, -9.6, -9.8, -10.2], "range": [3.1, 3.6, 3.8, 3.8]}, "ωB97M-V_log10_chance_per_collision": [-3.1, -3.6, -3.9, -4.1], "ωB97M-V_limited_at_300_°C_by": "a saddle", "ωB97M-V_tunnelling_factor_at_the_highest_saddle": [1.0, 1.0, 1.0, 1.0]}, "doubts": ["A single product has to lose its energy in collisions, so at a reactor's low pressure the rate can be far lower, or the product may fall apart in another way.", "Only side-on paths were sought, and none by attack on the carbon's back or by radicals.", "Some of these results are doubtful; see the notes after them."], "notes_on_the_results": {"doubts": ["The rate is the singlet path's, which the reactants in their lowest spins can reach only by a change of spin. That crossing wasn't calculated, and can make it far slower.", "The triplet path, which the reactants enter with no crossing, gives a log10 rate constant of -17.7 at 300 °C in ωB97M-V, which is what would remain if they never crossed on the way in.", "Its highest saddle lies below the free reactants in electronic energy, where transition-state theory overstates the rate. No barrier was sought on the way into the complex before it."]}, "run_times": ["search over shapes, conformers and spins, with the learned potential OrbMol-v2, 3 runs (4 to 12 atoms): 19 to 50 s each on 4 vCPUs (AMD EPYC, Intel Xeon).", "ωB97X-D3(BJ) relaxations and vibrations, and single points in four functionals, in PySCF (4 atoms): 345 s on 16 vCPUs (Intel Xeon).", "ωB97X-D3(BJ) relaxations and vibrations, and single points in four functionals, in PySCF (8 atoms): 100 s on 4 vCPUs (AMD EPYC).", "ωB97X-D3(BJ) relaxations and vibrations, and single points in four functionals, in PySCF (12 atoms): 963 s on 8 vCPUs (AMD EPYC).", "search for a reaction's path, with the learned potential OrbMol-v2, 3 runs (12 atoms): 198 to 437 s each on 16 vCPUs (AMD EPYC, Intel Xeon).", "ωB97X-D3(BJ) saddle search and vibrations, and single points in four functionals, in PySCF, 2 runs (12 atoms): 1,799 to 3,809 s each on 8 vCPUs (AMD EPYC).", "CCSD(T) in a triple-zeta basis, and MP2 in that and a quadruple-zeta one, in PySCF, 2 runs (12 atoms): 3,534 to 3,618 s each on 16 vCPUs (AMD EPYC).", "ωB97X-D3(BJ) relaxation of a complex, its vibrations, and single points in four functionals, in PySCF (12 atoms): 2,230 s on 8 vCPUs (AMD EPYC).", "CCSD(T) in a triple-zeta basis, and MP2 in that and a quadruple-zeta one, in PySCF (12 atoms): 19,187 s on 32 vCPUs (AMD EPYC).", "CCSD(T) in a triple-zeta basis, and MP2 in that and a quadruple-zeta one, in PySCF, 2 runs (4 to 8 atoms): 102 to 470 s each on 8 vCPUs (AMD EPYC)."]}